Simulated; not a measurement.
{"formula": "Mg3CuGe2", "space_group": "Pnma", "property": "plasma frequency and Fermi velocity", "method": {"name": "r²SCAN", "program": "The DFT code and BoltzTraP2 26.3.1", "known_error": "In our tests on 28 metals, its plasma frequencies missed the measured ones by 13% in the median and were mostly too high, most of all in the magnets Fe and FeSn, at 1.7 and 2.6 times the measured."}, "notes": ["BoltzTraP2 interpolated the bands from 224 irreducible k-points. The sums over the Fermi surface are at 300 K, without spin–orbit coupling. The plasma frequency is Drude's, unscreened. All electrons are taken to have one mean free path λ, which isn't calculated. Correlations that make electrons heavier are left out."], "values": {"plasma_frequency_eV": 3.44, "rms_fermi_velocity_1e5_m_per_s": 5.0, "resistivity_times_mean_free_path_1e-16_ohm_m2": 22.0, "lowest_plasma_frequency_eV": 2.93, "highest_plasma_frequency_eV": 4.27, "resistivity_times_mean_free_path_along_best_axis_1e-16_ohm_m2": 15.5, "resistivity_times_mean_free_path_along_worst_axis_1e-16_ohm_m2": 28.5}, "structure": {"cell": {"a": 10.51, "b": 3.998, "c": 10.71}, "sites": [["Mg", "4c", 0.0533, 0.25, 0.1155], ["Mg", "4c", 0.223, 0.25, 0.7915], ["Mg", "4c", 0.3749, 0.25, 0.0483], ["Cu", "4c", 0.1221, 0.25, 0.3637], ["Ge", "4c", 0.3099, 0.25, 0.488], ["Ge", "4c", 0.4903, 0.25, 0.8071]], "relaxed_in": "r²SCAN", "starting_structure": "a guess, made by putting other elements into a known structure and scaling its cell"}, "ground_state": {"method": "r²SCAN", "program": "dft", "energy_above_hull_meV_per_atom": 95, "magnetic_order": "none"}, "notes_on_the_results": {"notes": ["The plasma frequency is 4.27 eV along b, 2.95 along c and 2.93 along a, with a root mean square of 3.44. On their own k-mesh, these sums have 0.34 states per eV and atom at the Fermi level.", "The resistivity times λ is 15.5 × 10⁻¹⁶ Ω m² along b, 27.2 along c and 28.5 along a, with a harmonic mean of 22.0."]}, "run_times": {"this_property": ["r²SCAN single point with band energies, 5 runs (24 atoms, 96 k-points): from 16 s (bands at 40 k-points) to 87 s (bands at 320 k-points) on 16 vCPUs (Intel Xeon), summing to 4.6 min.", "BoltzTraP2, band interpolation and Boltzmann transport, 3 runs (24 atoms): from 3 s (12 bands, 40 irreducible k-points) to 5 s (11 bands, 99 irreducible k-points) on 4 vCPUs (AMD EPYC), summing to 12 s.", "Together these used 74 vCPU-minutes."]}}